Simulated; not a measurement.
{"property": "segregation of a dopant, solute or vacancy to a planar fault", "host": "Si", "host_structure": "hexagonal-diamond", "fault": "I3 (T2) stacking fault on (0 0 0 1)", "guest": "Zr on a site of Si, neutral", "series": ["Guests on sites of Si at the I3 (T2) stacking fault on (0 0 0 1) in hexagonal-diamond Si"], "definition": "A segregation energy is that of the cell with the guest at a site, less that with it at the reference, 14.6 Å from the fault's middle. A negative one means that the fault binds the guest. The record is for this charge alone, which needn't be the stable one.", "method": "r²SCAN in VASP 6.6.1, with plane waves and PAW, in a fixed periodic cell of 240 sites, in which the faults lie 32 Å apart and the guest 13.3 Å from its images. The learned potential PET-MAD, which knows no charge, relaxed 24 starts, with the guest or its neighbours pushed off each site. r²SCAN relaxed every atom, from each ideal site and from a form off it, and from six pushes of the guest or a neighbour, shaken and without symmetry. It took the PAW files Si and Zr_sv, and our own optimiser moved the atoms. Any Bader charges are critic2's, on VASP's grid, and any moments are within the PAW spheres. The plane waves had a cutoff of 350 eV, with Gaussian smearing of 0.01 eV, and energies are taken to zero width. The k-mesh was 2×2×1, shifted off Γ. Each final structure was run with and without spin, unless it had closed shells and a gap of over 0.4 eV, and the lower state kept. HSE06 and PBEsol repeated the main sites as single points on r²SCAN's structures, at 350 and 350 eV. The structures were scaled by 0.999 for PBEsol, which brings the pure host to that functional's own volume. HSE06 began from r²SCAN's spin, at the one k-point (¼, ¼, ¼) and with a coarser grid for the orbitals, and its energies add r²SCAN's change from those to its own mesh and grid. There is no spin–orbit coupling, and no vibration or temperature. Neighbours are listed out to 2.87 Å, or to 1.22 times the nearest one's distance if that is more. The clean fault's and the perfect crystal's values are from smaller cells, with their own meshes and cutoffs.", "known_errors": "No segregation energy has been checked against a measurement. Wider or longer cells moved ten guests' energies by 0.003 eV (3%) on average, and at most by 0.019. A search with about three times the starts, and harder shakes, changed one of 32 cases drawn at random by over 0.01 eV: an interstitial H, by 0.08. None of those guests had a lone pair. Any checks and tests that are quoted were made in another program, our DFT code, on like cells. On 33 cases in semiconductors, the two programs' segregation energies differed on average by 0.005 eV (2%) in r²SCAN and 0.004 (2%) in HSE06, and at most by 0.04 of 1.5 eV.", "doubts": ["Some of these results are doubtful; see the notes after them."], "segregation_energy_on_the_site_nearest_the_fault's_middle_eV": {"r2SCAN": 0.527, "HSE06": 0.514, "PBEsol": 0.577}, "lowest_site_near_the_fault": {"height_ang": -1.98, "segregation_energy_eV": {"r2SCAN": -0.017, "HSE06": -0.013, "PBEsol": -0.022}}, "sites": [{"height_ang": -1.19, "segregation_energy_eV": {"r2SCAN": 0.527, "HSE06": 0.514, "PBEsol": 0.577}, "r2SCAN": {"without_the_guest": {"stacking": "hexagonal", "neighbours_ang": "3 Si at 2.349, 1 Si at 2.372"}, "neighbours_ang": "2 Si at 2.537, 1 Si at 2.564, 1 Si at 2.842", "move_off_the_site_ang": 0.91, "bader_charge_e": 1.4, "gap_on_a_mesh_that_misses_the_band_edges_eV": 0.89}}, {"height_ang": -1.98, "segregation_energy_eV": {"r2SCAN": -0.017, "HSE06": -0.013, "PBEsol": -0.022}, "r2SCAN": {"without_the_guest": {"stacking": "cubic", "neighbours_ang": "4 Si at 2.350"}, "neighbours_ang": "3 Si at 2.550, 1 Si at 2.830, 1 Si at 2.960, 3 Si at 3.079", "move_off_the_site_ang": 1.03, "bader_charge_e": 1.3, "gap_on_a_mesh_that_misses_the_band_edges_eV": 0.88}}, {"height_ang": -4.33, "segregation_energy_eV": {"r2SCAN": -0.011}, "r2SCAN": {"without_the_guest": {"stacking": "cubic", "neighbours_ang": "4 Si at 2.350"}, "neighbours_ang": "3 Si at 2.550, 1 Si at 2.832, 1 Si at 2.958, 3 Si at 3.080", "move_off_the_site_ang": 1.03, "bader_charge_e": 1.3, "gap_on_a_mesh_that_misses_the_band_edges_eV": 0.96}}, {"height_ang": -5.13, "segregation_energy_eV": {"r2SCAN": 0.515}, "r2SCAN": {"without_the_guest": {"stacking": "hexagonal", "neighbours_ang": "3 Si at 2.349, 1 Si at 2.371"}, "neighbours_ang": "2 Si at 2.537, 1 Si at 2.558, 1 Si at 2.846", "move_off_the_site_ang": 0.91, "bader_charge_e": 1.4, "gap_on_a_mesh_that_misses_the_band_edges_eV": 0.9}}, {"height_ang": -13.83, "segregation_energy_eV": {"r2SCAN": 0.001}, "r2SCAN": {"without_the_guest": {"stacking": "hexagonal", "neighbours_ang": "3 Si at 2.351, 1 Si at 2.369"}, "neighbours_ang": "3 Si at 2.550, 1 Si at 2.818, 1 Si at 3.014, 3 Si at 3.077", "move_off_the_site_ang": 1.05, "bader_charge_e": 1.3, "gap_on_a_mesh_that_misses_the_band_edges_eV": 0.91}}, {"height_ang": 14.63, "role": "the reference", "stands_at_eV": 0.0, "r2SCAN": {"without_the_guest": {"stacking": "hexagonal", "neighbours_ang": "3 Si at 2.351, 1 Si at 2.369"}, "neighbours_ang": "3 Si at 2.550, 1 Si at 2.817, 1 Si at 3.015, 3 Si at 3.076", "move_off_the_site_ang": 1.05, "bader_charge_e": 1.3, "gap_on_a_mesh_that_misses_the_band_edges_eV": 0.88}}], "change_in_the_fault's_energy_for_each_percent_of_those_sites_mJ_per_m2": {"about": "It's an estimate for dilute guests spread at random, with no segregation. One part sums the energies on the 8 atomic planes of Si nearest the fault, and is uncertain by about 0.5, from the reference alone. The other is from the fault's own stress, as each per cent changes the lattice by +0.09%, taken as alike along all axes.", "r2SCAN": 24.5, "its_parts": {"from_the_sites": 25.6}}, "relaxation_volume_at_the_reference_from_the_cell's_pressure_r2SCAN_ang3": 5.4, "clean_fault_r2SCAN": {"energy_mJ_per_m2": -84.4, "expansion_along_the_normal_ang": -0.052, "volume_for_each_site_ang3": 20.08}, "perfect_crystal_r2SCAN": {"space_group": "P6_3/mmc (194)", "unstrained_cell_to_which_the_indices_refer": {"a_ang": 3.829, "b_ang": 3.829, "c_ang": 6.337, "alpha": 90.0, "beta": 90.0, "gamma": 120.0}, "bulk_modulus_at_fixed_shape_and_sites_GPa": 97, "unstrained_gap_on_its_own_denser_mesh_eV": 0.62}, "structures_r2SCAN": {"about": "The atoms are those nearest the guest, in Å from it, with z along the fault's normal.", "cell_ang": [[11.487, -6.632, 0.0], [0.0, 13.264, 0.0], [0.0, 0.0, 31.632]], "at_a_height_of_-1.19_ang": ["Zr 0.000 0.000 0.000", "Si -0.888 2.013 -1.264", "Si 1.300 -1.776 -1.264", "Si -0.918 -0.530 2.335", "Si -2.316 -1.338 -0.961", "Si 1.142 2.891 -0.331", "Si 3.075 -0.457 -0.331", "Si -0.783 1.746 2.904", "Si 1.121 -1.553 2.904", "Si 1.131 2.849 2.058", "Si 3.033 -0.446 2.058", "Si 3.079 1.777 -1.106", "Si -2.739 2.980 -0.286", "Si 1.212 -3.863 -0.287", "Si -0.736 1.845 -3.560", "Si 1.230 -1.561 -3.560"], "at_the_reference": ["Zr 0.000 0.000 0.000", "Si -2.193 -1.266 0.298", "Si 2.194 -1.265 0.299", "Si 0.002 2.533 0.298", "Si 0.002 0.001 -2.817", "Si 0.000 0.000 3.015", "Si -1.981 -1.144 -2.055", "Si 1.985 -1.144 -2.054", "Si 0.002 2.291 -2.055", "Si -1.946 -3.421 1.084", "Si -3.936 0.025 1.084", "Si 1.991 3.398 1.084", "Si 1.949 -3.421 1.084", "Si -1.988 3.399 1.084", "Si 3.938 0.025 1.084"]}, "notes_on_the_results": {"doubts": ["The guest or a neighbour lies off its site at the reference, and some sites have another form or direction, which feels its images differently. In five such cases, our DFT code's r²SCAN energies in a cell with twice the sites differed by 0.01 to 0.04 eV (2 to 28%) at the main site, and by up to 0.09 eV at others."]}, "run_times": ["r²SCAN relaxation of the perfect crystal, in VASP (4 atoms): 144 s on 16 vCPUs (AMD EPYC).", "r²SCAN relaxation of a fault, with single points of it and of the perfect crystal, in VASP (20 atoms): 182 s on 32 vCPUs (AMD EPYC).", "a search of a guest's sites and forms on the learned potential PET-MAD (240 atoms): 220 s on 16 vCPUs (AMD EPYC).", "r²SCAN runs of the wide cell without a guest, in VASP, 2 runs (240 atoms): 775 to 2,358 s each on 32 vCPUs (AMD EPYC).", "r²SCAN relaxation and single point of a guest at one site, in VASP, 48 runs (240 atoms): 1,430 to 6,103 s each on 32 vCPUs (AMD EPYC, Intel Xeon).", "HSE06 single points on r²SCAN's structures, in VASP, 3 runs (240 atoms): 2,059 to 3,164 s each on 32 vCPUs (AMD EPYC).", "PBEsol search for the perfect crystal's volume, in VASP (4 atoms): 27 s on 16 vCPUs (AMD EPYC).", "PBEsol single points on r²SCAN's structures, in VASP, 3 runs (240 atoms): 326 to 413 s each on 32 vCPUs (AMD EPYC)."]}